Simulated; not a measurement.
{"reaction": "W((CH3)3CN)2(N(CH3)2)2 + SiH4 → WH(SiH3NC(CH3)3)((CH3)3CN)(N(CH3)2)2", "what": "Addition in the gas: the Si–H bond of SiH4 adds across W=(CH3)3CN, with H going to W.", "abbreviations": {"(CH3)3CN": "tert-butylimido, bound by N"}, "about": "One reaction of two uncharged molecules in the gas. The first is a precursor for atomic layer or chemical vapour deposition, a fragment of one or the product of its earlier exchanges, and the other a co-reactant, etchant, by-product or radical that it may meet. Such reactions run where doses overlap, and are only analogues of those on a surface. The reaction was listed by rule, so the same pair may react faster in another way, and its molecules may never have been made. Each is taken as a monomer, though some, such as BH3 and many of Al's, dimerise. Formulas show which atoms are joined, and no multiple bonds.", "method": {"program": "PySCF 2.15.1, in Gaussian basis sets with density fitting. Elements beyond Kr have scalar-relativistic core potentials, and lighter ones no relativity.", "search": "The learned potential OrbMol-v2 searched each molecule's shapes, conformers and spins. It sought the path from random guesses with the bonds half made, and by drawing the free molecules together, and followed each saddle down on both sides. Isomers of one complex are taken to interconvert freely.", "structures": "The lowest few forms of each molecule and the lowest path's saddles were relaxed in ωB97X-D3(BJ), in def2-TZVP with def2-SVP on C and H. So were that path's intermediates, and the reactants' complex and the deepest one where the potential binds them by over 34 kJ/mol, in one whole spin. That functional also gave the harmonic vibrations (by finite differences), the dipoles, the Mayer bond orders and the Hirshfeld charges, whose free atoms are spherical, spin-restricted Hartree–Fock ones.", "energies": "Single points on those structures in def2-TZVPD, with no counterpoise correction. ωB97M-V is the main method, and each molecule has the spin that is lowest in it. Open shells are unrestricted, and so is a singlet saddle, pair's complex or molecule with a partly filled d shell, where ωB97X-D3(BJ) finds that lower. Those states were tested for stability only in that functional, from which the others start. The d⁰ molecules of Cr, Ru and Os were tested too, unless a doubt says otherwise, but are taken as open shells only where all four functionals prefer that by 8 kJ/mol or more, since exact exchange favours it. Other singlet molecules are restricted and untested. r²SCAN has no exact exchange, and usually puts barriers too low. Spin–orbit coupling is left out, but for the levels of free O, OH and halogen atoms, which are from separate first-order PBE0 runs in our DFT code.", "thermal_terms": "Ideal gases at 1 bar, of rigid rotors with unscaled harmonic vibrations, each in one conformer. The entropy of modes under about 100 cm⁻¹ is damped by Grimme's formula. All the methods share these terms.", "rates": "Transition-state theory from the free reactants over each saddle, with Eckart's tunnelling. That is in series with their meeting, as hard spheres 5 Å across, and with the products' parting, by detailed balance with such a meeting (or for a single product, with its falling apart at kT/h). They're forward rates, in the limit of high pressure, with any complex in a steady state. An error of 10 kJ/mol changes one eightfold at 300 °C. The shared entropies' error can be tenfold too, and isn't in the spread."}, "known_errors": ["Against measurements on small molecules, ωB97M-V missed three of our five marks. Its reaction enthalpies are off by 7 kJ/mol on average (8%) in 27 cases with no transition metal, which passed, and by 20 (24%) in 14 with one, which missed. Its 16 rates of abstraction are off threefold on average, which passed. Its 12 other rates are off twentyfold, and their changes between like cases by 106%, which missed. The worst are its only two of transition metals: Ti(NMe2)4 with NH3 is ten million times too slow, for no known reason, and Fe(CO)4 with H2, which changes spin, 20,000 times too fast. Its 20 activation energies are off by 7 kJ/mol (42%), which missed. In that order CCSD(T), which lacks that Ti case, is off by 6%, 16%, elevenfold, eightfold and 21%. Four more cases have no calculated rate. Nearly all the rates are of silanes and germanes, and none is of Mo, W, Ru, Rh or Ir, nor of an exchange between centres, a silylation, an addition to an oxo or a transfer of O.", "In 47 random cases with a rate, most of them small, a separate search from other random starts gave one over ten times higher in 1 (2%), by 300,000 times, and over ten times lower in 2.", "DFT refines only the potential's lowest saddle for a stage, unless that fails. "], "molecules": {"W((CH3)3CN)2(N(CH3)2)2": {"spin": "singlet", "charges_e": ["W +0.65"], "dipole_D": 0.29, "symmetry_number": 2}, "SiH4": {"spin": "singlet", "reacting_bonds": ["Si–H 1.48 Å, order 0.96"], "charges_e": ["Si +0.29"], "dipole_D": 0.0, "symmetry_number": 12}, "WH(SiH3NC(CH3)3)((CH3)3CN)(N(CH3)2)2": {"spin": "singlet", "reacting_bonds": ["W–H 1.75 Å, order 0.82", "Si–N 1.73 Å, order 1.04"], "charges_e": ["W +0.62", "Si +0.28"], "dipole_D": 3.49, "symmetry_number": 1}}, "the_parted_bond_in_the_product": "Si–H 2.28 Å, order 0.10", "of_which_zero_point_kJ_mol": 14.4, "reaction_entropy_at_298_K_J_mol_K": -175.0, "paths": [{"whole_spin": "singlet", "tries": 200, "path": "The lowest found. A lower one may exist.", "stages": [{"saddle_between": "the reactants' complex and the product, by descents in DFT", "imaginary_mode_cm-1": "136i", "enthalpy_over_the_free_reactants_at_298_K_kJ_mol": {"ωB97M-V": 72.2, "PW6B95-D3(BJ)": 60.0, "PBE0-D3(BJ)": 61.6, "r²SCAN-D4": 63.3, "range": "12.2 kJ/mol, 19% of their mean size", "signs": "agree"}, "of_which_zero_point_kJ_mol": 13.0, "entropy_at_298_K_J_mol_K": -185.5, "parting": ["Si–H 1.54 Å, order 0.67"], "forming": ["W–H 2.02 Å, order 0.25", "Si–N 2.11 Å, order 0.45"], "other_bonds_between_the_two": ["W–Si 2.90 Å, order 0.28"], "charge_on_the_first_reactants_atoms_e": 0.16, "structure_Å": "W 0.00 0.00 0.00; C 2.72 1.08 -2.25; H 2.05 1.22 -3.11; H 3.75 1.28 -2.57; H 2.44 1.82 -1.48; C 2.59 -0.34 -1.69; C 3.53 -0.48 -0.48; H 3.41 -1.48 -0.02; H 4.58 -0.36 -0.78; H 3.29 0.28 0.28; C 3.00 -1.37 -2.75; H 2.41 -1.25 -3.67; H 2.86 -2.39 -2.38; H 4.06 -1.23 -3.02; N 1.21 -0.58 -1.26; C -2.16 3.48 -0.04; H -2.64 4.35 -0.53; H -1.45 3.86 0.71; H -2.93 2.90 0.48; C -1.43 2.61 -1.07; C -2.43 2.05 -2.09; H -1.91 1.43 -2.85; H -2.94 2.87 -2.61; H -3.18 1.42 -1.59; C -0.33 3.41 -1.78; H 0.18 2.78 -2.52; H -0.76 4.28 -2.30; H 0.41 3.78 -1.06; N -0.83 1.49 -0.38; C -1.33 -2.72 0.39; H -1.36 -3.45 1.22; H -2.30 -2.78 -0.16; H -0.53 -3.02 -0.30; N -1.09 -1.38 0.90; C -2.08 -0.95 1.87; H -2.09 -1.63 2.74; H -3.10 -0.93 1.45; H -1.84 0.06 2.24; C 1.67 -0.46 2.36; H 2.75 -0.25 2.50; H 1.19 -0.51 3.36; H 1.58 -1.45 1.89; N 1.04 0.56 1.54; C 1.21 1.90 2.07; H 0.84 1.96 3.11; H 2.28 2.18 2.09; H 0.67 2.62 1.46; Si -0.28 -1.09 -2.67; H -1.54 -1.35 -3.50; H -1.17 -0.76 -1.46; H 0.29 -2.46 -2.67; H 0.28 -0.02 -3.53"}]}], "rates": {"°C": [100, 200, 300, 400], "log10_rate_constant_cm3_per_molecule_and_s": {"ωB97M-V": [-26.1, -23.7, -22.1, -21.0], "PBE0-D3(BJ)": [-24.6, -22.6, -21.2, -20.1], "r²SCAN-D4": [-24.9, -22.7, -21.3, -20.3], "range": [1.5, 1.1, 0.9, 0.9]}, "ωB97M-V_log10_chance_per_collision": [-16.7, -14.4, -12.8, -11.7], "ωB97M-V_limited_at_300_°C_by": "a saddle", "ωB97M-V_tunnelling_factor_at_the_highest_saddle": [1.0, 1.0, 1.0, 1.0]}, "doubts": ["A single product has to lose its energy in collisions, so at a reactor's low pressure the rate can be far lower, or the product may fall apart in another way.", "Some of these results are doubtful; see the notes after them."], "notes_on_the_results": {"doubts": ["WH(SiH3NC(CH3)3)((CH3)3CN)(N(CH3)2)2 didn't converge in PW6B95-D3(BJ).", "DFT didn't confirm the potential's lowest saddle for a stage of the singlet path, so the one given is from its next, which was up to 39 kJ/mol higher."]}, "run_times": ["search over shapes, conformers and spins, with the learned potential OrbMol-v2, 2 runs (47 to 52 atoms): 425 to 465 s each on 16 vCPUs (AMD EPYC).", "ωB97X-D3(BJ) relaxations and vibrations, and single points in four functionals, in PySCF, 4 runs (47 to 52 atoms): 10,201 to 30,943 s each on 32 vCPUs (AMD EPYC).", "search over shapes, conformers and spins, with the learned potential OrbMol-v2 (5 atoms): 13 s on 4 vCPUs (Intel Xeon).", "ωB97X-D3(BJ) relaxations and vibrations, and single points in four functionals, in PySCF (5 atoms): 24 s on 4 vCPUs (AMD EPYC).", "search for a reaction's path, with the learned potential OrbMol-v2 (52 atoms): 3,444 s on 16 vCPUs (Intel Xeon).", "a saddle search in PySCF, with no result as it passed its time limit: 60,004 s on 32 vCPUs (Intel Xeon).", "ωB97X-D3(BJ) saddle search and vibrations, and single points in four functionals, in PySCF (52 atoms): 46,188 s on 60 vCPUs (AMD EPYC).", "search for a reaction's path, with the learned potential OrbMol-v2 (52 atoms): 2,192 s on 32 vCPUs (Intel Xeon)."]}